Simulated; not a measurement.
{"reaction": "SiCl3(CH2CH2CH3) + Si(NH2)3 → SiCl2(CH2CH2CH3) + SiCl(NH2)3", "site": "Si(NH2)3 stands for a K centre, which is a threefold Si with an unpaired electron. The surface is silicon nitride.", "what": "Abstraction. It breaks Si–Cl, and makes Si–Cl.", "about": "In area-selective deposition, unwanted growth often starts at a few sites or flaws of the surface that should stay bare. This is one first reaction at such a site, of a precursor, a fragment of one, an inhibitor, a co-reactant or a by-product. The second reactant is a small molecule that stands for one site of a surface, and its other groups only cap the bonds that would go on into the solid. It's free in the gas, so it lacks the solid's stiffness, crowding and neighbouring sites, and a cap that bends round and binds can set a value or a trend. Each molecule is taken as a monomer, though some dimerise, as many of Al's do. The entropies and rates are those of two free molecules, so they don't give a chance of sticking to a surface. The reaction was listed by rule, so the same pair may react faster in another way, and its molecules may never have been made. A complex may be held by a cap, and needn't be the lowest. Formulas show which atoms were joined at the start, and no multiple bonds.", "method": {"program": "PySCF 2.15.1, in Gaussian basis sets with density fitting. Elements beyond Kr have scalar-relativistic core potentials, and lighter ones no relativity.", "search": "The learned potential OrbMol-v2 searched each molecule's shapes, conformers and spins. It sought the path from random guesses with the bonds half made, and by drawing the free molecules together, and followed each saddle down on both sides. Isomers of one complex are taken to interconvert freely.", "structures": "The lowest few forms of each molecule and the lowest path's saddles were relaxed in ωB97X-D3(BJ), in def2-TZVP with def2-SVP on C and H. So were that path's intermediates, and the reactants' complex and the deepest one where the potential binds them by over 34 kJ/mol, in one whole spin. That functional also gave the harmonic vibrations (by finite differences), the dipoles, the Mayer bond orders and the Hirshfeld charges, whose free atoms are spherical, spin-restricted Hartree–Fock ones.", "energies": "Single points on those structures in def2-TZVPD, with no counterpoise correction. ωB97M-V is the main method, and each molecule has the spin that is lowest in it. Open shells are unrestricted, and so is a singlet saddle, pair's complex or molecule with a partly filled d shell, where ωB97X-D3(BJ) finds that lower. Those states were tested for stability only in that functional, from which the others start. The d⁰ molecules of Cr, Ru and Os were tested too, unless a doubt says otherwise, but are taken as open shells only where all four functionals prefer that by 8 kJ/mol or more, since exact exchange favours it. Other singlet molecules are restricted and untested. r²SCAN has no exact exchange, and usually puts barriers too low. Spin–orbit coupling is left out, but for the levels of free O, OH and halogen atoms, which are from separate first-order PBE0 runs in our DFT code.", "CCSD(T)": "On restricted Hartree–Fock orbitals with a frozen core, in def2-TZVPP, plus MP2's change on going to def2-QZVPP. It isn't extrapolated to a complete basis. Transition metals' outer s and p shells, and the d shells of Ga to Br and In to I, are correlated in these valence bases with no counterpoise correction, which overbinds their saddles and complexes (by up to 26 kJ/mol, or 39%, in a few tests in MP2).", "thermal_terms": "Ideal gases at 1 bar, of rigid rotors with unscaled harmonic vibrations, each in one conformer. The entropy of modes under about 100 cm⁻¹ is damped by Grimme's formula. All the methods share these terms.", "rates": "Transition-state theory from the free reactants over each saddle, with Eckart's tunnelling. That is in series with their meeting, as hard spheres 5 Å across, and with the products' parting, by detailed balance with such a meeting (or for a single product, with its falling apart at kT/h). They're forward rates, in the limit of high pressure, with any complex in a steady state. An error of 10 kJ/mol changes one eightfold at 300 °C. The shared entropies' error can be tenfold too, and isn't in the spread."}, "known_errors": ["Against measurements on small molecules, ωB97M-V missed three of our five marks. Its reaction enthalpies are off by 7 kJ/mol on average (8%) in 27 cases with no transition metal, which passed, and by 20 (24%) in 14 with one, which missed. Its 16 rates of abstraction are off threefold on average, which passed. Its 12 other rates are off twentyfold, and their changes between like cases by 106%, which missed. The worst are its only two of transition metals: Ti(NMe2)4 with NH3 is ten million times too slow, for no known reason, and Fe(CO)4 with H2, which changes spin, 20,000 times too fast. Its 20 activation energies are off by 7 kJ/mol (42%), which missed. In that order CCSD(T), which lacks that Ti case, is off by 6%, 16%, elevenfold, eightfold and 21%. Four more cases have no calculated rate. Nearly all the rates are of silanes and germanes, and none is of Mo, W, Ru, Rh or Ir, nor of an exchange between centres, a silylation, an addition to an oxo or a transfer of O.", "In 47 random cases with a rate, most of them small, a separate search from other random starts gave one over ten times higher in 1 (2%), by 300,000 times, and over ten times lower in 2.", "DFT refines only the potential's lowest saddle for a stage, unless that fails. ", "No site's model was checked against a measurement on a surface. So a small difference between two sites may be chance."], "molecules": {"SiCl3(CH2CH2CH3)": {"spin": "singlet", "reacting_bonds": ["Si–Cl 2.04 Å, order 1.20"], "charges_e": ["Si +0.36"], "dipole_D": 2.25, "symmetry_number": 1}, "Si(NH2)3": {"spin": "doublet", "dipole_D": 0.23, "symmetry_number": 3}, "SiCl2(CH2CH2CH3)": {"spin": "doublet", "dipole_D": 2.41, "symmetry_number": 1}, "SiCl(NH2)3": {"spin": "singlet", "reacting_bonds": ["Si–Cl 2.07 Å, order 1.10"], "charges_e": ["Si +0.44"], "dipole_D": 2.49, "symmetry_number": 1}}, "reaction_enthalpy_at_298_K_kJ_mol": {"ωB97M-V": -31.6, "PW6B95-D3(BJ)": -32.0, "PBE0-D3(BJ)": -30.7, "r²SCAN-D4": -30.0, "CCSD(T)": -31.2, "range": "2.0 kJ/mol, 6% of their mean size", "signs": "agree"}, "of_which_zero_point_kJ_mol": 2.9, "reaction_entropy_at_298_K_J_mol_K": 3.8, "ωB97M-V_reaction_free_energy_at_1_bar_kJ_mol": {"100 °C": -33.3, "200 °C": -34.2, "300 °C": -35.0, "400 °C": -36.0}, "paths": [{"whole_spin": "doublet", "tries": 248, "path": "The lowest found. A lower one may exist.", "stages": [{"imaginary_mode_cm-1": "120i", "enthalpy_over_the_free_reactants_at_298_K_kJ_mol": {"ωB97M-V": 34.4, "PW6B95-D3(BJ)": 22.4, "PBE0-D3(BJ)": 22.3, "r²SCAN-D4": 25.1, "range": "12.1 kJ/mol, 46% of their mean size", "signs": "agree"}, "of_which_zero_point_kJ_mol": 5.7, "entropy_at_298_K_J_mol_K": -191.2, "parting": ["Si–Cl 2.31 Å, order 0.68"], "forming": ["Si–Cl 2.56 Å, order 0.41"], "other_bonds_between_the_two": ["Si–Si 2.60 Å, order 0.48"], "charge_on_the_first_reactants_atoms_e": -0.19, "spin_on_them": 0.69, "structure_Å": "C 0.00 0.00 0.00; H -1.07 -0.21 0.14; H 0.56 -0.67 0.68; H 0.18 1.04 0.32; C 0.42 -0.20 -1.46; H 0.26 -1.26 -1.74; H 1.50 -0.02 -1.56; C -0.35 0.71 -2.42; H -0.21 1.76 -2.15; H -1.43 0.49 -2.38; Si 0.15 0.52 -4.20; Cl 2.07 1.80 -4.02; Cl -0.87 1.82 -5.43; Cl -0.81 -1.34 -4.71; N 2.36 -1.69 -4.09; H 1.53 -2.18 -3.81; H 3.21 -2.22 -3.94; Si 2.33 -0.44 -5.23; N 1.62 -0.46 -6.77; H 2.17 -0.34 -7.61; H 0.63 -0.56 -6.94; N 3.98 -0.10 -5.53; H 4.59 -0.03 -4.73; H 4.19 0.65 -6.17"}], "lowest_complexes_found": [{"what": "the products' complex", "enthalpy_over_the_free_reactants_at_298_K_kJ_mol": {"ωB97M-V": -56.9, "PW6B95-D3(BJ)": -57.8, "PBE0-D3(BJ)": -58.5, "r²SCAN-D4": -55.1, "range": "3.4 kJ/mol, 6% of their mean size", "signs": "agree"}, "entropy_at_298_K_J_mol_K": -175.9, "parting": ["Si–Cl 4.54 Å, order 0.00"], "forming": ["Si–Cl 2.07 Å, order 1.09"], "other_bonds_between_the_two": ["Si–N 2.81 Å, order 0.13"], "charge_on_the_first_reactants_atoms_e": -0.23, "spin_on_them": 0.91}, {"what": "the reactants' complex", "enthalpy_over_the_free_reactants_at_298_K_kJ_mol": {"ωB97M-V": -20.0, "PW6B95-D3(BJ)": -22.8, "PBE0-D3(BJ)": -21.3, "r²SCAN-D4": -19.4, "range": "3.4 kJ/mol, 16% of their mean size", "signs": "agree"}, "entropy_at_298_K_J_mol_K": -161.4, "parting": ["Si–Cl 2.04 Å, order 1.15"], "forming": ["Si–Cl 4.40 Å, order 0.00"], "charge_on_the_first_reactants_atoms_e": -0.01, "spin_on_them": 0.01}]}], "rates": {"°C": [100, 200, 300, 400], "log10_rate_constant_cm3_per_molecule_and_s": {"ωB97M-V": [-21.3, -20.1, -19.3, -18.7], "PW6B95-D3(BJ)": [-19.6, -18.8, -18.2, -17.8], "PBE0-D3(BJ)": [-19.6, -18.8, -18.2, -17.8], "r²SCAN-D4": [-20.0, -19.1, -18.4, -18.0], "range": [1.7, 1.3, 1.1, 0.9]}, "ωB97M-V_log10_chance_per_collision": [-11.7, -10.6, -9.9, -9.3], "ωB97M-V_limited_at_300_°C_by": "a saddle", "ωB97M-V_tunnelling_factor_at_the_highest_saddle": [1.0, 1.0, 1.0, 1.0]}, "run_times": ["search over shapes, conformers and spins, with the learned potential OrbMol-v2, 4 runs (10 to 14 atoms): 21 to 45 s each on 4 vCPUs (AMD EPYC, Intel Xeon).", "ωB97X-D3(BJ) relaxations and vibrations, and single points in four functionals, in PySCF, 4 runs (10 to 14 atoms): 205 to 619 s each on 8 vCPUs (AMD EPYC, Intel Xeon).", "search for a reaction's path, with the learned potential OrbMol-v2, 2 runs (24 atoms): 562 to 739 s each on 16 vCPUs (AMD EPYC, Intel Xeon).", "ωB97X-D3(BJ) saddle search and vibrations, and single points in four functionals, in PySCF (24 atoms): 4,526 s on 16 vCPUs (AMD EPYC).", "ωB97X-D3(BJ) relaxation of a complex, its vibrations, and single points in four functionals, in PySCF, 2 runs (24 atoms): 3,827 to 4,094 s each on 16 vCPUs (AMD EPYC).", "CCSD(T) in a triple-zeta basis, and MP2 in that and a quadruple-zeta one, in PySCF, 2 runs (13 to 14 atoms): 1,480 to 4,652 s each on 16 vCPUs (AMD EPYC, Intel Xeon).", "CCSD(T) in a triple-zeta basis, and MP2 in that and a quadruple-zeta one, in PySCF, 2 runs (10 to 11 atoms): 298 to 573 s each on 8 vCPUs (AMD EPYC)."]}